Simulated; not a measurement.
{"formula": "TlBa4Bi3O12", "space_group": "C2/m", "property": "Bader charges", "method": {"name": "r²SCAN, with Bader's analysis of the density", "program": "our DFT code", "known_error": "In our tests on over 100 crystals, our DFT code's and VASP's mean charges of an element differed by 0.01 e in the median, and by about 0.3 e at most, in perchlorates, where our DFT code's match a calculation with all the electrons."}, "notes": ["Sites are numbered by element in the order of the structure's list, and are given only where an element's atoms differ by 0.05 e or more.", "A Bader charge is not an oxidation state: in a salt it's usually smaller, and in an alloy it also counts how the atoms share the space.", "Our own script averages the atoms' charges, and gives any maximum of the density on a bond between two like atoms of a non-metal or metalloid to those atoms.", "Electrons between the atoms, as in an electride, count as an atom's unless the density has a maximum there.", "The values leave out spin–orbit coupling."], "caution": "The crystal's structure or ground state is in some doubt; see the notes after the results.", "structure": {"cell": {"a": 10.605, "b": 6.104, "c": 10.578, "beta": 108.87}, "sites": [["Tl", "2a", 0, 0, 0], ["Ba", "4i", 0.1256, 0, 0.3716], ["Ba", "4i", 0.3709, 0, 0.1186], ["Bi", "2d", 0, 0.5, 0.5], ["Bi", "4i", 0.2505, 0, 0.7512], ["O", "4i", 0.0977, 0, 0.84], ["O", "4i", 0.4031, 0, 0.6605], ["O", "8j", 0.145, 0.2429, 0.6117], ["O", "8j", 0.147, 0.254, 0.1133]], "relaxed_in": "r²SCAN", "starting_structure": "a guess, made by putting other elements into another crystal's structure, and relaxing or resizing it with learned potentials"}, "values": {"mean_charges_e": {"Tl": 1.61, "Ba": 1.6, "Bi": 2.35, "O": -1.26}, "charges_of_unlike_sites_e": {"Bi1": 2.11, "Bi2": 2.47}, "mean_basin_volumes_Å3": {"Tl": 15.0, "Ba": 23.7, "Bi": 13.6, "O": 14.5}}, "ground_state": {"method": "r²SCAN", "program": "our DFT code", "energy_above_hull_meV_per_atom": 0, "magnetic_order": "none"}, "notes_on_the_results": {"notes": ["The remaining notes are on the crystal's structure and ground state.", "By the formula's charges, its Bi has a partly filled s shell, so in the real crystal those ions may split into two valences and open a gap. In our tests BaBiO₃, SrBiO₃ and BiO₂ were metals with one Bi site, but had gaps in lower forms with two."]}, "run_times": {"this_property": ["Our DFT code, r²SCAN single point with Bader charges (20 atoms, 256 k-points): 46 s on 16 vCPUs (Intel Xeon)."]}}